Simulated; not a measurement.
{"property": "ideal hydrostatic tensile strength", "host": "Co", "host_structure": "hcp", "load": "hydrostatic tension", "series": ["Ideal strengths of hcp Co", "The ideal strength of crystals in hydrostatic tension"], "definition": "The crystal is expanded, with its atoms relaxed and its shape set so that the stress is the same in every direction. The strain is the mean linear one. The x axis is along [2 -1 -1 0]. The ideal strength is the first peak of the true stress against the engineering strain, along a path that keeps the cell's periodicity and the symmetry that the load leaves. It is an upper bound for a crystal with no defects, and real ones usually fail far below it.", "method": "PBEsol, r²SCAN and RPBE each relaxed the crystal and followed its own path, in VASP 6.6.1 (a patched build), in a cell of 2 atoms with 17,496 k-points and Methfessel–Paxton smearing of 0.16 eV. All values are from plane waves to 600 eV and the PAW dataset Co_sv_GW. Stresses were corrected for the basis's Pulay stress. An optimiser of ours relaxed whatever the load's symmetry leaves free, until what was left should change the stress by about 1% or 0.02 GPa, though a point, even the peak, can be some 6% high where the crystal is about to give way. The highest point was then nudged, within that symmetry, and relaxed again more tightly. A fall of under 2% or 0.12 GPa isn't counted as a peak. The peak is the highest calculated point, so its strain can be off by half a step, and its stress can be about 2% low. The runs had collinear spin, from a ferromagnetic start. PBEsol's path was tested near its highest stress, and further back if it was unstable there. The test took the phonons by finite displacements (Phonopy), at the 18 wavevectors of a supercell of 36 atoms with 288 k-points, and long waves in every direction from the elastic constants under that stress. It misses instabilities at other wavevectors, and any that has healed by that strain. Wavevectors are in the conventional cell's reciprocal vectors. A long wave's stiffness isn't given where a phonon at Γ is imaginary. There is no spin–orbit coupling, zero-point motion or temperature.", "known_errors": "Values of this sort haven't been checked against measurements. In a sample of cases, a finer k-mesh with less smearing moved most peaks by under 1%, but several metals' by up to 7%. Where a curve pauses, the mesh can also decide whether that pause counts as the first peak, and so change the value severalfold. Single points in a second code, our DFT code, on the same structures gave most peak stresses within 2%, and all over 1 GPa within 6%. A metal's first slope is less certain than its peak. r²SCAN overstates ferromagnetic metals' moments, so PBEsol is the main method here.", "doubts": ["r²SCAN wrongly puts hcp Co 33 meV an atom above fcc, and in it the basal planes gain about 4 meV an atom by pairing up, even with no load. Where the load's symmetry allows, its path falls into that form, so an early peak of its own is probably the functional's fault."], "peak_stress_GPa": {"PBEsol": 37.3, "r2SCAN": 30.8, "RPBE": 29.5}, "agreement": "The methods span 7.8 GPa, or 24% of their mean size.", "strain_at_the_peak_percent": {"PBEsol": 14.0, "r2SCAN": 10.0, "RPBE": 14.0}, "how_the_path_ends": {"PBEsol, r2SCAN and RPBE": "The stress passes through a smooth peak."}, "earlier_instability": "In PBEsol the path becomes unstable at about 6.3% strain and 28.6 GPa, which is 77% of its highest stress, by a soft phonon at Γ. Beyond that the crystal would leave this path. It may fail there, or turn into a less symmetric form that carries more, which wasn't followed.", "peak_stress_over_three_times_the_bulk_modulus_PBEsol": 0.051, "unstrained_crystal": {"space_group": "P6_3/mmc (194)", "conventional_cell_to_which_the_indices_refer": {"PBEsol": {"a_ang": 2.457, "c_ang": 3.969, "gamma": 120.0}, "r2SCAN": {"a_ang": 2.469, "c_ang": 4.014, "gamma": 120.0}, "RPBE": {"a_ang": 2.516, "c_ang": 4.071, "gamma": 120.0}}, "three_times_the_bulk_modulus_from_the_elastic_constants_PBEsol_GPa": 738, "the_same_from_a_parabola_through_the_path's_first_three_points_PBEsol_GPa": 740, "structure_PBEsol": {"cell_ang": [[2.457, 0.0, 0.0], [-1.229, 2.128, 0.0], [0.0, 0.0, 3.969]], "atoms_ang": ["Co 0.000 1.419 0.992", "Co 1.229 0.709 2.977"]}}, "path_PBEsol": {"columns": ["strain_percent", "stress_GPa", "energy_meV_per_atom", "volume_change_percent", "the_Co–Co_bond_that_stretches_most_ang", "moment_muB_per_cell"], "rows": ["0.0 | -0.09 | 0.0 | 0.0 | 2.439 | 3.14", "0.8 | 5.49 | 4.6 | 2.4 | 2.459 | 3.18", "2.0 | 12.6 | 26.9 | 6.1 | 2.488 | 3.23", "4.0 | 21.6 | 99.1 | 12.5 | 2.538 | 3.32", "6.0 | 27.9 | 206.8 | 19.1 | 2.588 | 3.4", "8.0 | 32.3 | 342.1 | 26.0 | 2.637 | 3.48", "10.0 | 35.1 | 498.7 | 33.1 | 2.686 | 3.55", "12.0 | 36.6 | 671.2 | 40.5 | 2.736 | 3.63", "14.0 | 37.3 | 855.4 | 48.2 | 2.786 | 3.69", "16.0 | 37.2 | 1047.8 | 56.1 | 2.837 | 3.75", "18.0 | 36.7 | 1245.4 | 64.3 | 2.887 | 3.8", "20.0 | 35.8 | 1445.8 | 72.8 | 2.938 | 3.84"]}, "tests_of_stability_PBEsol": {"columns": ["strain_percent", "lowest_phonon", "stiffness_of_the_softest_long_wave_GPa"], "rows": ["4.0 | 2.84 THz at q = (0, 0, 0.5) | 70.2", "6.0 | 1.29 THz at Γ | 57.5", "8.0 | 3.09i THz at Γ | –", "12.0 | 4.74i THz at Γ | –"]}, "path_r2SCAN_strain_percent_and_stress_GPa": "0.0 0.0; 0.8 5.12; 2.0 11.8; 4.0 20.2; 6.0 26.3; 8.0 30.0; 10.0 30.8; 12.0 30.4; 14.0 30.6; 16.0 30.3; 18.0 29.6", "path_RPBE_strain_percent_and_stress_GPa": "0.0 0.02; 0.8 4.39; 2.0 9.96; 4.0 17.2; 6.0 22.1; 8.0 25.6; 10.0 27.8; 12.0 29.0; 14.0 29.5; 16.0 29.5; 18.0 29.0; 20.0 26.8", "at_the_highest_stress_PBEsol": {"space_group": "P6_3/mmc (194)", "stresses_xx_yy_zz_yz_xz_xy_GPa_tension_positive": [37.3, 37.3, 37.3, 0.0, 0.0, 0.0], "bonds_in_the_cell_with_their_lengths_unstrained_and_here_ang": ["6 Co–Co: 2.44 to 2.79", "6 Co–Co: 2.46 to 2.80"], "structure": {"cell_ang": [[2.796, 0.0, 0.0], [-1.398, 2.421, 0.0], [0.0, 0.0, 4.542]], "atoms_ang": ["Co 0.000 1.614 1.136", "Co 1.398 0.807 3.407"]}}, "run_times": ["PBEsol relaxation of the crystal, in VASP (2 atoms): 621 s on 16 vCPUs (AMD EPYC).", "PBEsol relaxations along the path, in VASP, 2 runs (2 atoms): 830 to 1,364 s each on 16 vCPUs (AMD EPYC).", "PBEsol phonons and stiffness of the unstrained crystal, in VASP (36 atoms): 15,939 s on 32 vCPUs (Intel Xeon).", "PBEsol phonons and stiffness of the strained crystal, in VASP, 4 runs (36 atoms): 12,951 to 25,958 s each on 32 vCPUs (AMD EPYC, Intel Xeon).", "r²SCAN relaxation of the crystal, in VASP (2 atoms): 538 s on 16 vCPUs (AMD EPYC).", "r²SCAN relaxations along the path, in VASP, 5 runs (2 atoms): 755 to 1,501 s each on 16 vCPUs (AMD EPYC, Intel Xeon).", "RPBE relaxation of the crystal, in VASP (2 atoms): 219 s on 16 vCPUs (AMD EPYC).", "RPBE relaxations along the path, in VASP, 2 runs (2 atoms): 362 to 1,488 s each on 16 vCPUs (AMD EPYC, Intel Xeon)."]}